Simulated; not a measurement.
{"formula": "In2Se5", "space_group": "C2/c", "property": "band gap", "method": {"name": "HSE06, without phonons or spin–orbit coupling, but for the values that name the coupling", "program": "dft", "known_error": "In our tests on 150 semiconductors to which it gave 1 to 4 eV, HSE06 missed the measured gap by 0.3 eV on average, and was up to about 1 eV too narrow in ionic ones."}, "notes": ["Coordinates of k are in the reciprocal axes of the conventional cell."], "caution": "The crystal's structure or ground state is in some doubt; see the notes after the results.", "values": {"band_gap_eV": 1.84, "gap_type": "indirect", "valence_top_at": "zone-boundary point k = (1, 0, 0)", "conduction_bottom_at": "Γ", "least_direct_gap_eV": 1.9, "least_direct_gap_at": "Γ", "band_gap_with_spin_orbit_eV": 1.83}, "structure": {"cell": {"a": 15.503, "b": 4.089, "c": 37.131, "beta": 98.78}, "sites": [["In", "8f", 0.0099, 0.1161, 0.4451], ["In", "8f", 0.1338, 0.3857, 0.6152], ["In", "8f", 0.2013, 0.2736, 0.7826], ["Se", "4e", 0, 0.2724, 0.25], ["Se", "8f", 0.0355, 0.1105, 0.1275], ["Se", "8f", 0.0514, 0.3756, 0.7999], ["Se", "8f", 0.0884, 0.3893, 0.5416], ["Se", "8f", 0.1719, 0.0258, 0.4675], ["Se", "8f", 0.1878, 0.3314, 0.9182], ["Se", "8f", 0.1898, 0.2787, 0.7083], ["Se", "8f", 0.2018, 0.025, 0.3679]], "relaxed_in": "r²SCAN+rVV10", "starting_structure": "a guess, made by putting other elements into another crystal's structure, and relaxing or resizing it with learned potentials"}, "ground_state": {"method": "r²SCAN+rVV10", "program": "dft", "energy_above_hull_meV_per_atom": 21, "band_gap_eV": 1.35, "magnetic_order": "none"}, "notes_on_the_results": {"notes": ["The gap with spin–orbit coupling is HSE06's, less the 0.01 eV that the coupling takes from the gap in r²SCAN on this structure.", "The remaining notes are on the crystal's structure and ground state.", "The crystal's relaxation moved far from the starting structure."]}, "run_times": {"this_property": ["HSE06 single point with band energies (42 atoms, 12 k-points, bands at 1 k-point): 86 s on 32 vCPUs (Intel Xeon).", "r²SCAN single point, 2 runs (42 atoms): 18 s (20 k-points) and 35 s (40 k-points) on 16 vCPUs (Intel Xeon).", "r²SCAN single point with band energies, 2 runs (42 atoms, 20 k-points): 58 s (bands at 15 k-points) and 73 s (bands at 30 k-points) on 16 vCPUs (Intel Xeon).", "r²SCAN+SOC single point with band energies (42 atoms, 20 k-points, with a search for the band edges over many further k-points): 3.5 min on 16 vCPUs (Intel Xeon).", "Together these used 2.5 vCPU-hours.", "Of these, the runs added for a study of the band edges with spin–orbit coupling (methods run: r²SCAN, r²SCAN+SOC) used 1.8 vCPU-hours.", "A calculation may also rest on runs that weren't added for it."]}}